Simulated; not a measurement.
{"formula": "TaPt5Cu2", "space_group": "I4/mmm", "property": "orbital make-up of the electronic states", "method": {"name": "r²SCAN, with Löwdin's projections of the states", "program": "our DFT code", "known_error": "In our tests on 61 crystals, our DFT code and VASP agreed within 0.05 eV on a centre and 1 point on a share nine times in ten, but another choice of orbitals often changes a share by 10 to 60% of itself, and typically moves a centre by 0.1 eV, or by 0.3 for an early metal's d and 0.7 for a metal's p."}, "notes": ["Our DFT code projects the states on free atoms' orbitals, made orthogonal by Löwdin's method, and our own script averages over energy, so counts and shares are approximate.", "A shell's centre is the mean energy of the middle 80% of its filled states, over all its element's atoms, and its marks are the means around their 10% and 90% points. Its count includes its share of the bonds, so a formally empty shell has one too.", "Energies are from the Fermi level, and states are counted down to −12 eV, or −17 for Ta 5d. A shell may have gaps between its marks, so its centre is a mean and needn't be a level. Weight in a distant band can pull a mark far out, and the centre too.", "Densities of states are of both spins, and are converged to about 5%, except beside narrow peaks and in dips. Those at the Fermi level are averaged over about 0.1 eV, so beside a steep edge they take in its tail.", "The rest of the states lies in shells that aren't named, such as most elements' outer s, or in no orbital, as between the atoms. Most metals' empty p shells aren't projected on, so their neighbours' counts and shares take in part of that weight.", "These states are calculated without spin–orbit coupling, which would split Pt 5d and Ta 5d."], "structure": {"cell": {"a": 3.988, "c": 14.619}, "sites": [["Ta", "2a", 0, 0, 0], ["Pt", "2b", 0, 0, 0.5], ["Pt", "8g", 0, 0.5, 0.1306], ["Cu", "4e", 0, 0, 0.2525]], "relaxed_in": "r²SCAN", "starting_structure": "a guess, made by putting other elements into a known structure and scaling its cell"}, "values": {"filled_shells": {"Ta 5d": {"electrons_per_atom": 3.7, "centre_eV": -4.1, "lower_mark_eV": -6.8, "upper_mark_eV": -1.1}, "Pt 5d": {"electrons_per_atom": 9.0, "centre_eV": -3.77, "lower_mark_eV": -6.3, "upper_mark_eV": -1.1}, "Cu 3d": {"electrons_per_atom": 9.7, "centre_eV": -2.47, "lower_mark_eV": -4.4, "upper_mark_eV": -1.2}}, "states_at_the_fermi_level_per_eV_per_atom": 0.35, "mean_states_per_eV_per_atom_in_ranges_from_the_fermi_level": {"−1.5 to 0 eV": 0.9, "−0.3 to 0 eV": 0.56, "0 to 0.3 eV": 0.41, "0 to 1.5 eV": 0.42}, "shares_at_the_fermi_level_percent": {"Pt 5d": 56, "Ta 5d": 12, "Cu 3d": 12, "the rest": 20}, "states_at_the_fermi_level_per_eV_per_atom_of_its_element": {"Ta 5d": 0.34, "Pt 5d": 0.32, "Cu 3d": 0.17}}, "ground_state": {"method": "r²SCAN", "program": "our DFT code", "energy_above_hull_meV_per_atom": 7, "magnetic_order": "none"}, "notes_on_the_results": {"notes": ["Within 1.5 eV of the Fermi level the density of states, per eV and atom and averaged over about 0.1 eV, is highest (1.59) at −1.20 eV. Within 1.5 eV of the Fermi level it is lowest (0.34) at +0.05 eV."]}, "run_times": {"this_property": ["Our DFT code, r²SCAN single point with density of states (8 atoms, 9×9×9 k-mesh, 17×17×17 k-mesh for the density of states): 24 s on 16 vCPUs (AMD EPYC)."]}}